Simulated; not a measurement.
{"material": "amorphous Si₇₃Sc₁₉Ti₈ oxynitride with 6% N", "family": "silicate, aluminate and oxynitride glasses", "design": {"Al": 0, "Mg": 0, "Sr": 0, "La": 0, "Y": 0, "Sc": 19, "Ta": 0, "Ti": 8, "nitrogen": 6}, "nominal_atomic_percent": {"Si": 25.62, "Sc": 6.67, "Ti": 2.81, "O": 61.01, "N": 3.89}, "method": "One small cell of this glass, which a learned potential quenched from the melt. r²SCAN in the DFT code relaxed the atoms without spin, in a cell whose volume the potential had set, and HSE06 was run on the result. A gap lies between a cell's highest filled and lowest empty levels at Γ, so tail and defect states count. The formation energy is from the elements' crystals and O₂ and N₂ molecules, with no correction. The quench is many orders of magnitude faster than any real melt's, and the glass has no hydrogen or pores, so a deposited film may be denser or lighter. This composition may crystallise, unmix or lose nitrogen when it is really melted.", "check_against_measurements": "None of these values has been checked against measurements.", "atoms_in_the_cell": {"N": 3, "O": 47, "Sc": 5, "Si": 20, "Ti": 2}, "shows_crystalline_order": false, "formation_energy_ev_per_atom": -2.933, "r2scan_gap_ev": 2.813, "hse06_gap_ev": 4.012, "relaxation": {"converged": true, "steps": 13, "energy_change_ev": -0.205, "largest_force_left_ev_per_angstrom": 0.057}, "structure_from_the_learned_potential": {"cubic_cell_side_angstrom": 10.301, "positions_angstrom": {"N": [[8.19, 5.191, 8.637], [8.276, 1.018, 7.92], [9.805, 0.325, 10.21]], "O": [[4.833, 5.38, 8.7], [2.348, 2.899, 9.173], [5.112, 2.928, 6.868], [9.579, 1.674, 2.198], [3.356, 7.093, 4.838], [10.248, 6.479, 8.047], [3.4, 9.836, 5.058], [1.495, 1.236, 3.807], [9.832, 4.354, 3.57], [2.543, 2.168, 6.532], [0.834, 0.967, 7.891], [6.197, 6.03, 6.252], [5.784, 10.01, 3.827], [9.343, 8.226, 1.185], [8.364, 9.295, 3.5], [9.16, 5.795, 5.706], [9.2, 3.045, 10.197], [3.058, 5.94, 0.344], [1.13, 8.441, 9.903], [5.275, 5.72, 1.799], [3.574, 0.209, 2.599], [4.287, 1.901, 4.553], [2.591, 6.716, 8.133], [6.872, 7.112, 0.117], [4.439, 7.837, 9.552], [1.89, 8.77, 6.555], [6.801, 7.798, 8.071], [7.044, 8.544, 5.594], [9.908, 7.097, 3.512], [4.373, 1.412, 9.903], [9.709, 8.972, 8.061], [9.91, 1.465, 5.636], [0.52, 3.649, 7.453], [1.125, 9.668, 1.969], [3.527, 4.352, 5.287], [1.295, 5.643, 4.935], [6.622, 3.326, 9.29], [4.672, 8.269, 6.71], [8.171, 3.335, 6.465], [2.081, 1.711, 1.135], [6.392, 9.635, 9.826], [7.381, 1.443, 0.777], [3.839, 3.576, 1.064], [7.512, 0.912, 5.249], [7.459, 6.967, 2.606], [2.985, 5.311, 2.913], [7.654, 4.835, 1.005]], "Sc": [[8.637, 7.233, 8.982], [10.074, 2.444, 3.81], [6.169, 4.473, 7.567], [1.449, 0.478, 5.771], [6.311, 1.278, 9.458]], "Si": [[8.774, 7.924, 2.718], [7.939, 4.041, 9.891], [3.783, 5.109, 1.525], [10.074, 5.718, 4.37], [7.215, 9.775, 4.558], [6.157, 7.581, 6.54], [1.536, 2.497, 7.87], [3.328, 8.36, 5.831], [3.727, 6.388, 9.224], [8.4, 1.699, 6.403], [3.938, 2.876, 5.817], [2.031, 0.66, 2.346], [3.233, 2.36, 0.157], [6.778, 6.108, 1.434], [2.822, 5.578, 4.487], [9.638, 0.263, 8.508], [4.351, 0.386, 3.982], [8.959, 1.614, 0.728], [0.233, 9.281, 0.675], [5.985, 8.181, 9.499]], "Ti": [[1.142, 7.829, 8.161], [9.35, 4.758, 7.197]]}}, "structure_relaxed_by_dft": {"cubic_cell_side_angstrom": 10.301, "positions_angstrom": {"N": [[8.183, 5.15, 8.551], [8.294, 1.021, 7.93], [9.802, 0.321, 10.221]], "O": [[4.83, 5.407, 8.792], [2.361, 2.883, 9.156], [5.055, 2.947, 6.899], [9.605, 1.694, 2.2], [3.38, 7.05, 4.896], [0.022, 6.452, 8.152], [3.324, 9.784, 4.983], [1.514, 1.306, 3.815], [9.767, 4.381, 3.617], [2.526, 2.116, 6.527], [0.832, 0.928, 7.888], [6.09, 6.02, 6.235], [5.739, 9.943, 3.846], [9.401, 8.252, 1.255], [8.31, 9.297, 3.476], [9.177, 5.824, 5.78], [9.212, 3.031, 10.159], [3.02, 6.02, 0.358], [1.166, 8.466, 9.936], [5.285, 5.771, 1.712], [3.59, 0.299, 2.566], [4.318, 1.844, 4.612], [2.658, 6.804, 8.128], [6.956, 7.133, 0.065], [4.49, 7.881, 9.608], [1.872, 8.757, 6.554], [6.777, 7.782, 8.035], [7.059, 8.488, 5.572], [9.875, 7.129, 3.595], [4.363, 1.414, 9.992], [9.726, 8.947, 8.073], [9.905, 1.352, 5.588], [0.525, 3.596, 7.424], [1.156, 9.727, 1.981], [3.472, 4.3, 5.26], [1.288, 5.648, 4.925], [6.644, 3.287, 9.241], [4.679, 8.346, 6.679], [8.258, 3.263, 6.356], [2.055, 1.786, 1.147], [6.5, 9.647, 9.773], [7.39, 1.479, 0.842], [3.829, 3.641, 1.03], [7.475, 0.864, 5.273], [7.484, 6.938, 2.567], [3.013, 5.344, 2.91], [7.665, 4.83, 0.939]], "Sc": [[8.621, 7.189, 8.868], [10.044, 2.477, 3.82], [6.079, 4.5, 7.602], [1.41, 0.445, 5.753], [6.292, 1.288, 9.552]], "Si": [[8.764, 7.92, 2.734], [7.948, 4.017, 9.844], [3.784, 5.172, 1.501], [10.053, 5.734, 4.413], [7.178, 9.743, 4.562], [6.123, 7.567, 6.517], [1.535, 2.449, 7.875], [3.309, 8.352, 5.836], [3.745, 6.457, 9.266], [8.429, 1.621, 6.393], [3.912, 2.848, 5.826], [2.037, 0.732, 2.354], [3.23, 2.397, 0.171], [6.803, 6.115, 1.361], [2.824, 5.57, 4.491], [9.625, 0.24, 8.52], [4.325, 0.361, 3.981], [8.967, 1.631, 0.732], [0.259, 9.303, 0.701], [6.034, 8.208, 9.488]], "Ti": [[1.145, 7.828, 8.209], [9.335, 4.65, 7.151]]}}, "run_times": ["a learned potential's quench at 7 K/ps in LAMMPS, 4 melts to a run, 4 runs (399 atoms): 3,670 to 5,503 s each on 4 vCPUs (AMD EPYC).", "a learned potential's quench of 6 small cells in LAMMPS (80 atoms): 176 s on 4 vCPUs (AMD EPYC).", "r²SCAN relaxation, 6 runs (77 to 80 atoms): 37 to 107 s each on 16 vCPUs (AMD EPYC, Intel Xeon).", "r²SCAN single point, 6 runs (77 to 80 atoms): 6 to 16 s each on 16 vCPUs (AMD EPYC, Intel Xeon).", "HSE06 single point, 6 runs (77 to 80 atoms): 17 to 40 s each on 16 vCPUs (Intel Xeon)."]}